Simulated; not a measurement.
{"formula": "Cs2CrTe3O12", "space_group": "R-3m", "property": "magnetic ground state among collinear orders", "method": {"name": "r²SCAN", "program": "dft", "known_error": "On insulators without a U in our tests, it told rightly whether a magnet has a net moment or is an antiferromagnet in 124 of 135, missed measured ordered moments by 0.4 μB on average, and gave an order to 9 of 22 that really have none. Its competing phases and elements may have used any of our builds. Put on one zero, their energies agreed within 0.13 meV per atom in nine of ten, but about one magnetic run in fifty ended in another state."}, "notes": ["The moments are spins alone, and a site's is that within a sphere whose radius is about 0.4 of its atom's shortest bond.", "The values with spin–orbit coupling rest on a further run, with no atom moved and the spins started along c. All the others leave it out."], "caution": "Some of these results are doubtful; see the notes after them.", "values": {"magnetic_order": "antiferromagnetic", "kind_of_order_is_decided_in_this_method": true, "net_moment_μB_per_formula_unit": 0.0, "site_moments_μB": {"Cr": [1.65, -1.65]}, "with_spin_orbit": {"sizes_of_spin_moments_μB": {"Cr": 1.64}}, "without_it_on_the_same_k_points": {"sizes_of_spin_moments_μB": {"Cr": 1.65}}, "list_of_orders_from_another_structure_or_filling": [{"order": "the ground state's order (spins opposed in 1/3 of the Cr–Cr pairs at 7.09 Å)", "energy_meV_per_magnetic_atom": -60}, {"order": "spins opposed in 2/3 of the Cr–Cr pairs at 7.09 Å", "energy_meV_per_magnetic_atom": -53}, {"order": "parallel spins", "energy_meV_per_magnetic_atom": 0}, {"order": "spins opposed in all of the Cr–Cr pairs at 7.09 Å", "energy_meV_per_magnetic_atom": 72}]}, "structure": {"cell": {"a": 7.207, "c": 17.225}, "sites": [["Cs", "6c", 0, 0, 0.3708], ["Cr", "3a", 0, 0, 0], ["Te", "9d", 0.5, 0, 0.5], ["O", "18h", 0.127, 0.873, 0.9386], ["O", "18h", 0.1303, 0.8697, 0.1933]], "relaxed_in": "r²SCAN", "starting_structure": "a guess, made by putting other elements into another crystal's structure, and relaxing or resizing it with learned potentials"}, "ground_state": {"method": "r²SCAN", "program": "dft", "energy_above_hull_meV_per_atom": 0}, "notes_on_the_results": {"notes": ["By their coarse meshes of k-points, the list's energies can be several meV off.", "Spins are opposed in 1/3 of the Cr–Cr pairs at 7.09 Å and in 2/3 at 7.21 Å. The spins form alternating (101) layers, 5.9 Å apart. With its spins parallel, the net moment is 2.00 μB per formula unit, which counts the spin outside the spheres too.", "This is the lowest state found from ten collinear starts. The list's distances and energies, per Cr, are from rougher runs with fewer k-points, on the structure to which parallel spins first relaxed. With the two compared states relaxed and with the full k-points, this state lies 1.3 meV per Cr below parallel spins. The list leaves out the state without moments, which lies at +1239. In the list, the states at 0 and +72 are metals.", "Parallel spins gain 83 meV per Cr on leaving the crystal's symmetry, under which the electrons share a degenerate level's orbitals equally. That comes from filling some of those orbitals rather than others, together with the distortion, and mostly from the filling if the atoms hardly move. The comparison of the orders allows for it.", "In its magnetic order, a distortion strains the crystal by up to 0.4% and shifts atoms by up to 0.03 Å, which is averaged out in the structure that is given. Before that averaging, Cr has 6 O (4 at 1.89 and 2 at 1.94 Å).", "The list is from before parallel spins gained 83 meV per Cr, so its differences hold much of that gain, and aren't couplings of the spins.", "Without a U, the gap in r²SCAN of a compound with moments on an open d shell can be several times too narrow."]}}